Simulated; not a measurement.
{"property": "segregation of a dopant, solute or vacancy to a planar fault", "host": "Si", "host_structure": "diamond-cubic", "fault": "intrinsic stacking fault on (1 1 1)", "guest": "Sn on a site of Si, neutral", "series": ["Guests on sites of Si at the intrinsic stacking fault on (1 1 1) in diamond-cubic Si"], "definition": "A segregation energy is that of the cell with the guest at a site, less that with it at the reference, 12.2 Å from the fault's middle. A negative one means that the fault binds the guest. The record is for this charge alone, which needn't be the stable one.", "method": "r²SCAN in VASP 6.6.1, with plane waves and PAW, in a fixed periodic cell of 192 sites, in which the faults lie 25 Å apart and the guest 13.3 Å from its images. The learned potential PET-MAD, which knows no charge, relaxed 24 starts, with the guest or its neighbours pushed off each site. r²SCAN relaxed every atom, from each ideal site, shaken and without symmetry. It took the PAW files Si and Sn_d, and our own optimiser moved the atoms. Any Bader charges are critic2's, on VASP's grid, and any moments are within the PAW spheres. The plane waves had a cutoff of 350 eV, with Gaussian smearing of 0.01 eV, and energies are taken to zero width. The k-mesh was 2×2×1, shifted off Γ. Each final structure was run with and without spin, unless it had closed shells and a gap of over 0.4 eV, and the lower state kept. HSE06 and PBEsol repeated the main sites as single points on r²SCAN's structures, at 350 and 350 eV. The structures were scaled by 0.999 for PBEsol, which brings the pure host to that functional's own volume. HSE06 began from r²SCAN's spin, at the one k-point (¼, ¼, ¼) and with a coarser grid for the orbitals, and its energies add r²SCAN's change from those to its own mesh and grid. There is no spin–orbit coupling, and no vibration or temperature. Neighbours are listed out to 2.87 Å, or to 1.22 times the nearest one's distance if that is more. The clean fault's and the perfect crystal's values are from smaller cells, with their own meshes and cutoffs.", "known_errors": "No segregation energy has been checked against a measurement. Wider or longer cells moved ten guests' energies by 0.003 eV (3%) on average, and at most by 0.019. A search with about three times the starts, and harder shakes, changed one of 32 cases drawn at random by over 0.01 eV: an interstitial H, by 0.08. None of those guests had a lone pair. Any checks and tests that are quoted were made in another program, our DFT code, on like cells. On 33 cases in semiconductors, the two programs' segregation energies differed on average by 0.005 eV (2%) in r²SCAN and 0.004 (2%) in HSE06, and at most by 0.04 of 1.5 eV.", "segregation_energy_on_the_site_nearest_the_fault's_middle_eV": {"r2SCAN": -0.071, "HSE06": -0.065, "PBEsol": -0.062}, "agreement": "The methods agree on the sign. They span 0.009, or 14% of their mean size.", "sites": [{"height_ang": -0.4, "segregation_energy_eV": {"r2SCAN": -0.071, "HSE06": -0.065, "PBEsol": -0.062}, "r2SCAN": {"without_the_guest": {"stacking": "hexagonal", "neighbours_ang": "3 Si at 2.358, 1 Si at 2.372"}, "neighbours_ang": "3 Si at 2.536, 1 Si at 2.543", "move_off_the_site_ang": 0.01, "bader_charge_e": 0.1, "gap_on_a_mesh_that_misses_the_band_edges_eV": 0.98}}, {"height_ang": -2.77, "segregation_energy_eV": {"r2SCAN": -0.051, "HSE06": -0.047, "PBEsol": -0.046}, "r2SCAN": {"without_the_guest": {"stacking": "hexagonal", "neighbours_ang": "3 Si at 2.357, 1 Si at 2.372"}, "neighbours_ang": "3 Si at 2.531, 1 Si at 2.542", "move_off_the_site_ang": 0.0, "bader_charge_e": 0.1, "gap_on_a_mesh_that_misses_the_band_edges_eV": 0.99}}, {"height_ang": -3.56, "segregation_energy_eV": {"r2SCAN": -0.015}, "r2SCAN": {"without_the_guest": {"stacking": "cubic", "neighbours_ang": "4 Si at 2.356"}, "neighbours_ang": "2 Si at 2.531, 2 Si at 2.534", "move_off_the_site_ang": 0.01, "bader_charge_e": 0.1, "gap_on_a_mesh_that_misses_the_band_edges_eV": 0.98}}, {"height_ang": -5.91, "segregation_energy_eV": {"r2SCAN": 0.003}, "r2SCAN": {"without_the_guest": {"stacking": "cubic", "neighbours_ang": "4 Si at 2.355"}, "neighbours_ang": "4 Si at 2.528", "move_off_the_site_ang": 0.01, "bader_charge_e": 0.1, "gap_on_a_mesh_that_misses_the_band_edges_eV": 1.0}}, {"height_ang": -9.84, "segregation_energy_eV": {"r2SCAN": 0.0}, "r2SCAN": {"without_the_guest": {"stacking": "cubic", "neighbours_ang": "4 Si at 2.355"}, "neighbours_ang": "4 Si at 2.530", "move_off_the_site_ang": 0.0, "bader_charge_e": 0.1, "gap_on_a_mesh_that_misses_the_band_edges_eV": 1.0}}, {"height_ang": -12.19, "role": "the reference", "stands_at_eV": 0.0, "r2SCAN": {"without_the_guest": {"stacking": "cubic", "neighbours_ang": "4 Si at 2.355"}, "neighbours_ang": "4 Si at 2.530", "move_off_the_site_ang": 0.0, "bader_charge_e": 0.1, "gap_on_a_mesh_that_misses_the_band_edges_eV": 1.01}}], "change_in_the_fault's_energy_for_each_percent_of_those_sites_mJ_per_m2": {"about": "It's an estimate for dilute guests spread at random, with no segregation. One part sums the energies on the 8 atomic planes of Si nearest the fault, and is uncertain by about 0.5, from the reference alone. The other is from the fault's own stress, as each per cent changes the lattice by +0.193%, taken as alike along all axes.", "r2SCAN": -0.9, "its_parts": {"from_the_sites": -3.3, "from_the_lattice": 2.4}}, "relaxation_volume_at_the_reference_from_the_cell's_pressure_r2SCAN_ang3": 11.6, "clean_fault_r2SCAN": {"energy_mJ_per_m2": 55.2, "expansion_along_the_normal_ang": 0.042, "volume_for_each_site_ang3": 20.16}, "perfect_crystal_r2SCAN": {"space_group": "Fd-3m (227)", "unstrained_cell_to_which_the_indices_refer": {"a_ang": 5.44, "b_ang": 5.44, "c_ang": 5.44, "alpha": 90.0, "beta": 90.0, "gamma": 90.0}, "bulk_modulus_at_fixed_shape_and_sites_GPa": 98, "unstrained_gap_on_its_own_denser_mesh_eV": 0.78}, "structures_r2SCAN": {"about": "The atoms are those nearest the guest, in Å from it, with z along the fault's normal.", "cell_ang": [[11.54, -6.663, 0.0], [0.0, 13.325, 0.0], [0.0, 0.0, 25.168]], "at_a_height_of_-0.4_ang": ["Sn 0.000 0.000 0.000", "Si 2.066 1.193 0.861", "Si 0.000 -2.385 0.861", "Si -2.066 1.193 0.862", "Si 0.000 0.000 -2.543", "Si -3.891 0.005 0.015", "Si 1.951 3.368 0.015", "Si 3.892 0.005 0.015", "Si -1.940 -3.373 0.014", "Si 1.941 -3.373 0.015", "Si -1.950 3.368 0.015", "Si 1.944 1.123 -3.191", "Si -0.001 -2.245 -3.190", "Si -1.945 1.123 -3.190", "Si 1.946 1.123 3.212", "Si 0.001 -2.247 3.212", "Si -1.946 1.124 3.212", "Si 0.000 0.000 3.947"], "at_the_reference": ["Sn 0.000 0.000 0.000", "Si 2.064 1.192 -0.846", "Si 0.000 -2.383 -0.846", "Si -2.064 1.192 -0.847", "Si 0.001 0.000 2.531", "Si 1.948 3.366 -0.003", "Si 3.889 0.004 -0.003", "Si -1.942 -3.369 -0.003", "Si 1.942 -3.370 -0.003", "Si -3.889 0.004 -0.003", "Si -1.948 3.366 -0.003", "Si -1.944 -1.122 3.180", "Si 1.945 -1.123 3.180", "Si 0.000 2.246 3.180", "Si 1.949 1.125 -3.180", "Si 0.000 -2.250 -3.180", "Si -1.949 1.125 -3.180"]}, "run_times": ["r²SCAN relaxation of the perfect crystal, in VASP (2 atoms): 40 s on 16 vCPUs (AMD EPYC).", "r²SCAN relaxation of a fault, with single points of it and of the perfect crystal, in VASP (16 atoms): 158 s on 32 vCPUs (AMD EPYC).", "a search of a guest's sites and forms on the learned potential PET-MAD (192 atoms): 135 s on 16 vCPUs (AMD EPYC).", "r²SCAN runs of the wide cell without a guest, in VASP, 2 runs (192 atoms): 440 to 1,831 s each on 32 vCPUs (AMD EPYC).", "r²SCAN relaxation and single point of a guest at one site, in VASP, 6 runs (192 atoms): 950 to 1,821 s each on 32 vCPUs (AMD EPYC).", "HSE06 single points on r²SCAN's structures, in VASP, 3 runs (192 atoms): 1,113 to 1,606 s each on 32 vCPUs (AMD EPYC).", "PBEsol search for the perfect crystal's volume, in VASP (2 atoms): 10 s on 16 vCPUs (Intel Xeon).", "PBEsol single points on r²SCAN's structures, in VASP, 3 runs (192 atoms): 185 to 263 s each on 32 vCPUs (AMD EPYC)."]}